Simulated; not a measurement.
{"formula": "LaCu8Al4", "space_group": "I4/mmm", "property": "plasma frequency and Fermi velocity", "method": {"name": "r²SCAN", "program": "The DFT code and BoltzTraP2 26.3.1", "known_error": "In our tests on 28 metals, its plasma frequencies missed the measured ones by 13% in the median and were mostly too high, most of all in the magnets Fe and FeSn, at 1.7 and 2.6 times the measured."}, "notes": ["BoltzTraP2 interpolated the bands from 5019 irreducible k-points. The sums over the Fermi surface are at 300 K, without spin–orbit coupling. The plasma frequency is Drude's, unscreened. All electrons are taken to have one mean free path λ, which isn't calculated. Correlations that make electrons heavier are left out."], "values": {"plasma_frequency_eV": 4.46, "rms_fermi_velocity_1e5_m_per_s": 5.24, "resistivity_times_mean_free_path_1e-16_ohm_m2": 14.0, "lowest_plasma_frequency_eV": 4.39, "highest_plasma_frequency_eV": 4.61, "resistivity_times_mean_free_path_along_best_axis_1e-16_ohm_m2": 12.3, "resistivity_times_mean_free_path_along_worst_axis_1e-16_ohm_m2": 15.0}, "structure": {"cell": {"a": 8.641, "c": 5.05}, "sites": [["La", "2a", 0, 0, 0], ["Cu", "8i", 0.3545, 0, 0], ["Cu", "8j", 0.2703, 0.5, 0], ["Al", "8f", 0.25, 0.25, 0.25]], "relaxed_in": "r²SCAN", "starting_structure": "a guess, made by putting other elements into a known structure and scaling its cell"}, "ground_state": {"method": "r²SCAN", "program": "dft", "energy_above_hull_meV_per_atom": 124, "magnetic_order": "none"}, "notes_on_the_results": {"notes": ["The plasma frequency is 4.39 eV in the ab plane and 4.61 along c, with a root mean square of 4.46. On their own k-mesh, these sums have 0.40 states per eV and atom at the Fermi level.", "The resistivity times λ is 15.0 × 10⁻¹⁶ Ω m² in the ab plane and 12.3 along c, with a harmonic mean of 14.0."]}, "run_times": {"this_property": ["r²SCAN single point with band energies (13 atoms, 256 k-points, bands at 51 k-points): 18 s on 4 vCPUs (AMD EPYC).", "r²SCAN single point with band energies, 17 runs (13 atoms, 256 k-points): from 10 s (bands at 120 k-points) to 65 s (bands at 837 k-points) on 16 vCPUs, summing to 6.1 min.", "BoltzTraP2, band interpolation and Boltzmann transport, 5 runs (13 atoms, 6 bands): from 5 s (51 irreducible k-points) to 28 s (1,765 irreducible k-points) on 4 vCPUs (Intel Xeon), summing to 66 s.", "BoltzTraP2, band interpolation and Boltzmann transport (13 atoms, 6 bands, 5,019 irreducible k-points): 2.3 min on 32 vCPUs (AMD EPYC).", "Together these used 2.9 vCPU-hours."]}}